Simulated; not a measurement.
{"reaction": "MoO2F2 + N2H4 → MoO(NH2NH)(OH)F2", "what": "Addition in the gas: the H–NH2NH bond of N2H4 adds across Mo=O, with NH2NH going to Mo.", "about": "One reaction of two uncharged molecules in the gas. The first is a precursor for atomic layer or chemical vapour deposition, a fragment of one or the product of its earlier exchanges, and the other a co-reactant, etchant, by-product or radical that it may meet. Such reactions run where doses overlap, and are only analogues of those on a surface. The reaction was listed by rule, so the same pair may react faster in another way, and its molecules may never have been made. Each is taken as a monomer, though some, such as BH3 and many of Al's, dimerise. Formulas show which atoms are joined, and no multiple bonds.", "method": {"program": "PySCF 2.15.1, in Gaussian basis sets with density fitting. Elements beyond Kr have scalar-relativistic core potentials, and lighter ones no relativity.", "search": "The learned potential OrbMol-v2 searched each molecule's shapes, conformers and spins. It sought the path from random guesses with the bonds half made, and by drawing the free molecules together, and followed each saddle down on both sides. Isomers of one complex are taken to interconvert freely.", "structures": "The lowest few forms of each molecule and the lowest path's saddles were relaxed in ωB97X-D3(BJ), in def2-TZVP with def2-SVP on C and H. So were that path's intermediates, and the reactants' complex and the deepest one where the potential binds them by over 34 kJ/mol, in one whole spin. That functional also gave the harmonic vibrations (by finite differences), the dipoles, the Mayer bond orders and the Hirshfeld charges, whose free atoms are spherical, spin-restricted Hartree–Fock ones.", "energies": "Single points on those structures in def2-TZVPD, with no counterpoise correction. ωB97M-V is the main method, and each molecule has the spin that is lowest in it. Open shells are unrestricted, and so is a singlet saddle, pair's complex or molecule with a partly filled d shell, where ωB97X-D3(BJ) finds that lower. Those states were tested for stability only in that functional, from which the others start. The d⁰ molecules of Cr, Ru and Os were tested too, unless a doubt says otherwise, but are taken as open shells only where all four functionals prefer that by 8 kJ/mol or more, since exact exchange favours it. Other singlet molecules are restricted and untested. r²SCAN has no exact exchange, and usually puts barriers too low. Spin–orbit coupling is left out, but for the levels of free O, OH and halogen atoms, which are from separate first-order PBE0 runs in our DFT code.", "CCSD(T)": "On restricted Hartree–Fock orbitals with a frozen core, in def2-TZVPP, plus MP2's change on going to def2-QZVPP. It isn't extrapolated to a complete basis. Transition metals' outer s and p shells, and the d shells of Ga to Br and In to I, are correlated in these valence bases with no counterpoise correction, which overbinds their saddles and complexes (by up to 26 kJ/mol, or 39%, in a few tests in MP2).", "thermal_terms": "Ideal gases at 1 bar, of rigid rotors with unscaled harmonic vibrations, each in one conformer. The entropy of modes under about 100 cm⁻¹ is damped by Grimme's formula. All the methods share these terms.", "rates": "Transition-state theory from the free reactants over each saddle, with Eckart's tunnelling. That is in series with their meeting, as hard spheres 5 Å across, and with the products' parting, by detailed balance with such a meeting (or for a single product, with its falling apart at kT/h). They're forward rates, in the limit of high pressure, with any complex in a steady state. An error of 10 kJ/mol changes one eightfold at 300 °C. The shared entropies' error can be tenfold too, and isn't in the spread."}, "known_errors": ["Against measurements on small molecules, ωB97M-V missed three of our five marks. Its reaction enthalpies are off by 7 kJ/mol on average (8%) in 27 cases with no transition metal, which passed, and by 20 (24%) in 14 with one, which missed. Its 16 rates of abstraction are off threefold on average, which passed. Its 12 other rates are off twentyfold, and their changes between like cases by 106%, which missed. The worst are its only two of transition metals: Ti(NMe2)4 with NH3 is ten million times too slow, for no known reason, and Fe(CO)4 with H2, which changes spin, 20,000 times too fast. Its 20 activation energies are off by 7 kJ/mol (42%), which missed. In that order CCSD(T), which lacks that Ti case, is off by 6%, 16%, elevenfold, eightfold and 21%. Four more cases have no calculated rate. Nearly all the rates are of silanes and germanes, and none is of Mo, W, Ru, Rh or Ir, nor of an exchange between centres, a silylation, an addition to an oxo or a transfer of O.", "In 47 random cases with a rate, most of them small, a separate search from other random starts gave one over ten times higher in 1 (2%), by 300,000 times, and over ten times lower in 2.", "DFT refines only the potential's lowest saddle for a stage, unless that fails. "], "molecules": {"MoO2F2": {"spin": "singlet", "charges_e": ["Mo +1.10"], "dipole_D": 0.82, "symmetry_number": 2}, "N2H4": {"spin": "singlet", "reacting_bonds": ["H–N 1.02 Å, order 0.99"], "dipole_D": 2.04, "symmetry_number": 2}, "MoO(NH2NH)(OH)F2": {"spin": "singlet", "reacting_bonds": ["Mo–N 1.97 Å, order 0.99; summed over that group's 2 donor atoms, 1.54", "H–O 0.97 Å, order 0.94"], "charges_e": ["Mo +0.94"], "dipole_D": 5.82, "symmetry_number": 1}}, "the_parted_bond_in_the_product": "H–N 3.32 Å, order 0.00", "reaction_enthalpy_at_298_K_kJ_mol": {"ωB97M-V": -52.4, "PW6B95-D3(BJ)": -56.6, "PBE0-D3(BJ)": -58.4, "r²SCAN-D4": -65.7, "CCSD(T)": -48.7, "range": "17.0 kJ/mol, 30% of their mean size", "signs": "agree"}, "of_which_zero_point_kJ_mol": 7.3, "reaction_entropy_at_298_K_J_mol_K": -176.7, "ωB97M-V_reaction_free_energy_at_1_bar_kJ_mol": {"100 °C": 13.5, "200 °C": 31.0, "300 °C": 48.2, "400 °C": 65.0}, "paths": [{"whole_spin": "singlet", "tries": 224, "path": "The lowest found. A lower one may exist.", "stages": [{"saddle_between": "the reactants' complex and the product, by descents in DFT", "imaginary_mode_cm-1": "1486i", "enthalpy_over_the_free_reactants_at_298_K_kJ_mol": {"ωB97M-V": 55.6, "PW6B95-D3(BJ)": 51.7, "PBE0-D3(BJ)": 44.9, "r²SCAN-D4": 31.1, "CCSD(T)": 56.3, "range": "25.2 kJ/mol, 53% of their mean size", "signs": "agree"}, "of_which_zero_point_kJ_mol": -4.5, "entropy_at_298_K_J_mol_K": -177.2, "parting": ["H–N 1.34 Å, order 0.37"], "forming": ["Mo–N 2.14 Å, order 0.69; summed over that group's 2 donor atoms, 0.93", "H–O 1.17 Å, order 0.55"], "charge_on_the_first_reactants_atoms_e": -0.18, "structure_Å": "Mo 0.00 0.00 0.00; F -1.78 -0.05 0.49; F -0.26 1.04 -1.57; O 0.72 1.20 0.88; O 0.70 -1.47 0.73; N -0.27 -1.51 -1.88; H -0.35 -2.51 -2.03; H -0.59 -0.99 -2.69; N 1.05 -1.14 -1.48; H 1.19 -1.74 -0.30; H 1.62 -0.77 -2.24"}], "lowest_complexes_found": [{"what": "the reactants' complex", "enthalpy_over_the_free_reactants_at_298_K_kJ_mol": {"ωB97M-V": -96.1, "PW6B95-D3(BJ)": -93.5, "PBE0-D3(BJ)": -96.8, "r²SCAN-D4": -103.0, "range": "9.5 kJ/mol, 10% of their mean size", "signs": "agree"}, "entropy_at_298_K_J_mol_K": -164.0, "parting": ["H–N 1.02 Å, order 0.98"], "forming": ["Mo–N 2.25 Å, order 0.50; summed over that group's 2 donor atoms, 0.53", "H–O 2.54 Å, order 0.00"], "charge_on_the_first_reactants_atoms_e": -0.28}]}], "rates": {"°C": [100, 200, 300, 400], "log10_rate_constant_cm3_per_molecule_and_s": {"ωB97M-V": [-22.7, -21.2, -20.1, -19.3], "PW6B95-D3(BJ)": [-22.2, -20.8, -19.7, -19.0], "PBE0-D3(BJ)": [-21.2, -20.0, -19.1, -18.4], "r²SCAN-D4": [-19.4, -18.5, -17.9, -17.4], "CCSD(T)": [-22.8, -21.3, -20.2, -19.3], "range": [3.4, 2.8, 2.3, 1.9]}, "ωB97M-V_log10_chance_per_collision": [-13.4, -11.9, -10.8, -10.0], "ωB97M-V_limited_at_300_°C_by": "a saddle", "ωB97M-V_tunnelling_factor_at_the_highest_saddle": [5.5, 2.6, 1.9, 1.6]}, "doubts": ["A single product has to lose its energy in collisions, so at a reactor's low pressure the rate can be far lower, or the product may fall apart in another way."], "run_times": ["search over shapes, conformers and spins, with the learned potential OrbMol-v2, 3 runs (5 to 11 atoms): 14 to 53 s each on 4 vCPUs (AMD EPYC).", "ωB97X-D3(BJ) relaxations and vibrations, and single points in four functionals, in PySCF, 2 runs (5 to 11 atoms): 117 to 1,124 s each on 8 vCPUs (AMD EPYC).", "ωB97X-D3(BJ) relaxations and vibrations, and single points in four functionals, in PySCF (6 atoms): 35 s on 4 vCPUs (AMD EPYC).", "search for a reaction's path, with the learned potential OrbMol-v2, 2 runs (11 atoms): 211 to 419 s each on 16 vCPUs (AMD EPYC).", "ωB97X-D3(BJ) saddle search and vibrations, and single points in four functionals, in PySCF (11 atoms): 1,528 s on 8 vCPUs (AMD EPYC).", "ωB97X-D3(BJ) relaxation of a complex, its vibrations, and single points in four functionals, in PySCF (11 atoms): 679 s on 8 vCPUs (AMD EPYC).", "CCSD(T) in a triple-zeta basis, and MP2 in that and a quadruple-zeta one, in PySCF, 2 runs (11 atoms): 1,759 to 1,819 s each on 16 vCPUs (AMD EPYC).", "CCSD(T) in a triple-zeta basis, and MP2 in that and a quadruple-zeta one, in PySCF (5 atoms): 209 s on 8 vCPUs (AMD EPYC).", "CCSD(T) in a triple-zeta basis, and MP2 in that and a quadruple-zeta one, in PySCF (6 atoms): 22 s on 4 vCPUs (AMD EPYC)."]}